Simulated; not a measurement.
{"material": "I-42d ZnGeP₂(100) on P4/nmm WO₃(001)", "family": "junctions of semiconductors and insulators", "design": {"substrate": "WO3", "film": "ZnGeP2", "fit": 1}, "method": "One abrupt interface between two stoichiometric slabs in vacuum, at 0 K, with the film strained to the substrate. Indices are on the axes of each space group's standard setting. Each crystal was relaxed beforehand in r²SCAN+rVV10 in VASP. The learned potential PET-MAD ranked its faces and endings, and with D3 chose the arrangement, and but for magnetic metals and some other magnets set the film's thinning and inner displacements and each slab's far face, which DFT holds as they are. r²SCAN+rVV10 in our DFT code (PAW, 480 eV, dipole correction) relaxed up to 6 Å on each side of the interface, and the same atoms of each slab alone, for up to three pairs of endings. The values are those of the pair with the highest work of separation less the cost of its two cuts, which is the potential's less what the bare slabs gain in DFT. Band edges are those of the unstrained bulk crystals in HSE06, plus any spin–orbit shift from r²SCAN in VASP, lined up by the atoms' potentials in each slab's middle, and followed to the interface along any field there.", "check_against_measurements": {"summary": "The valence offsets were compared with published measurements on 103 pairs, whatever face was measured, and the conduction offsets on 40, many of them derived from measured gaps. They were 0.91 and 0.93 eV off (root mean square). Half of the valence offsets were within 0.38 eV, but 19 missed by over 1 eV, and the worst by 3.9 eV. Sorted afterwards, those with a face that is said to be made neutral by a partly filled plane, or with a warning of a field, did no better than predicting no change, and those with a gap of over 6 eV were about 1.2 eV off. The work and the dipole are unchecked. About a fifth of the library was added after this comparison: most of its magnets, ordered alloys and semimetals, every crystal of over 24 atoms, and those with Pr, Nd or a noble gas.", "properties": {"valence offset": {"bar": "missed, with a mean error in a change of 0.92 eV, against a bar of 0.35 and 1.76 for predicting no change", "least_change_taken_as_resolved": "0.95 eV"}, "conduction offset": {"bar": "missed, with a mean error in a change of 0.70 eV, against a bar of 0.35 and 1.42 for predicting no change", "least_change_taken_as_resolved": "0.95 eV"}}}, "warnings": ["Nothing tests how far the two crystals would react in time, or whether this interface could be grown. Other faces, endings or oxygen contents can give very different values."], "caution": "Some of these results are doubtful; see the notes after them.", "substrate": {"formula": "WO3", "space_group": "P4/nmm", "lattice_lengths_A": [5.302, 5.302, 3.92], "face": "(001)", "cells_in_the_ending": 1, "outer_planes_before_relaxing": "O, WO₄ at 2.0 Å, W at 2.3 Å (the cut goes through a plane of O₂, and leaves it partly filled, with O)", "on_the_relaxed_bare_face": "each element's outermost atom lies at a depth of 0.0 Å for O and 1.7 Å for W", "hse06_gap_eV": 1.66, "r2scan_rvv10_gap_without_spin_orbit_coupling_eV": 0.94, "spin_orbit_coupling_included": true, "bare_ionisation_energy_eV": 8.55, "bare_electron_affinity_eV": 6.88}, "film": {"formula": "ZnGeP2", "space_group": "I-42d", "lattice_lengths_A": [5.432, 5.432, 10.681], "face": "(100)", "cells_in_the_ending": 1, "outer_planes_before_relaxing": "P₂, Zn₂Ge₂ at 1.4 Å, P₄ at 2.7 Å (the cut goes through a plane of P₄, and leaves it partly filled, with P₂)", "on_the_relaxed_bare_face": "each element's outermost atom lies at a depth of 0.0 Å for P, 1.4 Å for Ge and 1.6 Å for Zn", "note": "The lattice lengths are the unstrained crystal's, and the bare levels the strained film's.", "hse06_gap_eV": 1.87, "r2scan_rvv10_gap_without_spin_orbit_coupling_eV": 1.39, "spin_orbit_coupling_included": true, "bare_ionisation_energy_eV": 5.58, "bare_electron_affinity_eV": 3.71}, "fit": "1 cell of ZnGeP₂(100) on 2 of WO₃(001), with [010] along [100], in 56.2 Å² and 168 atoms; the film is strained by −0.7% and −2.4% in the plane and +1.6% along its normal", "values": {"valence_offset_eV": 1.1, "conduction_offset_eV": 1.3, "work_of_separation_J_per_m2": 0.53, "shortest_distance_across_A": 1.55, "interface_dipole_eV": -1.87, "alignment": "staggered (type II), with the lower conduction edge in WO₃ and the higher valence edge in ZnGeP₂"}, "standard_errors": {}, "definitions": {"valence_offset_eV": "The film's valence edge less the substrate's.", "conduction_offset_eV": "The film's conduction edge less the substrate's.", "work_of_separation_J_per_m2": "The energy to part the interface into two relaxed slabs, with the film still strained.", "shortest_distance_across_A": "The shortest distance between an atom of the substrate and one of the film.", "interface_dipole_eV": "How far joining raises the film's levels against the substrate's, from where a common vacuum level puts them."}, "search": ["the learned potential PET-MAD, with D3's dispersion, relaxed 32 placings of 2 pairs of endings, and has a work of separation of 0.77 J/m² for this one", "WO₃ ends, before relaxing and in one cell of its face, in O, WO₄ at 2.0 Å, W at 2.3 Å (the cut goes through a plane of O₂, and leaves it partly filled, with O)", "ZnGeP₂ ends, before relaxing and in one cell of its face, in P₂, Zn₂Ge₂ at 1.4 Å, P₄ at 2.7 Å (the cut goes through a plane of P₄, and leaves it partly filled, with P₂)"], "other_endings": ["in the same DFT with ZnGeP₂ ending in ZnGe, P₄ at 1.4 Å, Zn₂Ge₂ at 2.7 Å (the cut goes through a plane of Zn₂Ge₂, and leaves it partly filled, with ZnGe), which ranks 0.20 J/m² behind: valence offset +2.05 eV, conduction offset +2.25 eV, dipole −1.64 eV and work of separation 0.45 J/m², with a bare ionisation energy of 4.86 eV for ZnGeP₂ and Ge–O nearest across (its joined cell's furthest atom, of Ge, moved 0.77 Å; less sure, for a field in a slab and charge in r²SCAN's own bands)"], "bonding": "shortest distance across 1.55 Å (P–O, the film's atom first); contacts within 1.17 times their covalent radii and 0.7 Å of both atoms' shortest: P–O 1.8 per nm² at 1.55 Å, Zn–O 1.8 per nm² at 1.93 Å", "structure": {"cell_A": [[5.302, 0.0, 0.0], [0.0, 10.605, 0.0], [0.0, 0.0, 64.0]], "symbols": "O W O O O O W O O W O O O O W O O W O O O O W O O W O O O O W O O W O O O O W O O W O O O O W O O W O O O O W O O W O O O O W O O W O O O O W O O W O O O O W O O W O O O O W O O W O O O O W O P P Zn Zn Ge Ge P P P P Zn Zn Ge Ge P P P P Zn Zn Ge Ge P P P P Zn Zn Ge Ge P P P P Zn Zn Ge Ge P P P P Zn Zn Ge Ge P P P P Zn Zn Ge Ge P P P P Zn Zn Ge Ge P P P P Zn Zn Ge Ge P P", "substrate_atoms": 96, "positions_from_the_learned_potential_A": [[5.3, 2.65, 7.3], [0.01, 2.65, 8.98], [3.95, 1.3, 9.26], [1.35, 1.3, 9.26], [1.35, 4.01, 9.25], [3.94, 4.0, 9.25], [2.66, 0.0, 9.67], [5.3, 2.66, 11.3], [2.65, 10.6, 11.39], [0.0, 2.65, 13.06], [3.98, 1.33, 13.32], [1.33, 1.33, 13.32], [1.33, 3.98, 13.32], [3.98, 3.98, 13.32], [2.65, 0.0, 13.57], [0.0, 2.65, 15.23], [2.65, 0.0, 15.33], [0.0, 2.65, 16.98], [3.98, 1.33, 17.24], [1.33, 1.33, 17.24], [1.33, 3.98, 17.24], [3.98, 3.98, 17.24], [2.65, 0.0, 17.49], [0.0, 2.65, 19.15], [2.65, 0.0, 19.25], [0.0, 2.65, 20.9], [3.98, 1.33, 21.16], [1.33, 1.33, 21.16], [1.33, 3.98, 21.16], [3.98, 3.98, 21.16], [2.65, 0.0, 21.41], [0.0, 2.65, 23.07], [2.65, 0.0, 23.17], [0.0, 2.65, 24.82], [3.98, 1.33, 25.08], [1.33, 1.33, 25.08], [1.33, 3.98, 25.08], [3.98, 3.98, 25.08], [2.65, 0.01, 25.14], [0.01, 2.71, 26.95], [2.6, 0.0, 27.07], [0.01, 2.66, 28.67], [3.96, 1.37, 28.9], [1.26, 1.33, 29.11], [1.35, 3.93, 29.03], [4.05, 3.95, 29.22], [2.65, 10.6, 28.89], [2.87, 0.09, 30.87], [5.3, 7.95, 7.3], [0.01, 7.96, 8.98], [3.95, 6.6, 9.26], [1.35, 6.6, 9.26], [1.35, 9.31, 9.25], [3.94, 9.3, 9.25], [2.66, 5.3, 9.67], [5.3, 7.96, 11.3], [2.65, 5.3, 11.39], [0.0, 7.95, 13.06], [3.98, 6.63, 13.32], [1.33, 6.63, 13.32], [1.33, 9.28, 13.32], [3.98, 9.28, 13.32], [2.65, 5.3, 13.57], [0.0, 7.95, 15.23], [2.65, 5.3, 15.33], [0.0, 7.95, 16.98], [3.98, 6.63, 17.24], [1.33, 6.63, 17.24], [1.33, 9.28, 17.24], [3.98, 9.28, 17.24], [2.65, 5.3, 17.49], [0.0, 7.95, 19.15], [2.65, 5.3, 19.25], [0.0, 7.95, 20.9], [3.98, 6.63, 21.16], [1.33, 6.63, 21.16], [1.33, 9.28, 21.16], [3.98, 9.28, 21.16], [2.65, 5.3, 21.41], [0.0, 7.95, 23.07], [2.65, 5.3, 23.17], [0.0, 7.95, 24.82], [3.98, 6.63, 25.08], [1.33, 6.63, 25.08], [1.33, 9.28, 25.08], [3.98, 9.28, 25.08], [2.65, 5.3, 25.4], [5.3, 7.81, 27.11], [2.69, 5.33, 27.17], [0.0, 7.91, 28.83], [3.98, 6.63, 29.35], [1.32, 6.61, 29.24], [1.32, 9.26, 29.07], [3.97, 9.27, 28.97], [2.65, 5.26, 29.43], [2.45, 5.05, 31.17], [0.19, 10.27, 56.7], [3.9, 8.68, 56.61], [1.38, 5.13, 54.97], [4.84, 1.28, 55.16], [1.96, 9.53, 55.26], [4.98, 6.97, 55.23], [0.68, 8.38, 53.71], [3.31, 5.88, 53.95], [3.1, 0.48, 53.93], [0.54, 3.12, 54.01], [4.53, 9.78, 52.55], [1.97, 7.04, 52.4], [4.48, 4.41, 52.6], [1.87, 1.83, 52.55], [3.21, 3.11, 51.19], [0.57, 0.49, 51.15], [0.53, 5.7, 51.16], [3.26, 8.43, 51.1], [1.9, 4.43, 49.77], [4.55, 1.79, 49.77], [1.9, 9.74, 49.77], [4.55, 7.08, 49.77], [0.57, 8.41, 48.42], [3.24, 5.76, 48.39], [3.21, 0.46, 48.39], [0.57, 3.11, 48.36], [4.55, 9.73, 47.01], [1.9, 7.09, 47.01], [4.55, 4.44, 47.01], [1.9, 1.78, 47.01], [3.22, 3.11, 45.66], [0.59, 0.46, 45.63], [0.56, 5.76, 45.63], [3.23, 8.41, 45.6], [1.9, 4.43, 44.25], [4.55, 1.79, 44.25], [1.9, 9.74, 44.25], [4.55, 7.08, 44.25], [0.57, 8.41, 42.91], [3.24, 5.76, 42.88], [3.21, 0.46, 42.88], [0.57, 3.11, 42.85], [4.55, 9.73, 41.49], [1.9, 7.09, 41.5], [4.55, 4.44, 41.5], [1.9, 1.78, 41.5], [3.22, 3.11, 40.15], [0.59, 0.46, 40.12], [0.56, 5.76, 40.12], [3.23, 8.41, 40.09], [1.9, 4.43, 38.74], [4.55, 1.79, 38.74], [1.9, 9.74, 38.74], [4.55, 7.08, 38.74], [0.54, 8.42, 37.41], [3.3, 5.68, 37.35], [3.21, 0.51, 37.37], [0.56, 3.12, 37.3], [4.55, 9.79, 36.01], [1.82, 6.99, 36.14], [4.63, 4.43, 35.85], [1.95, 1.86, 35.96], [3.19, 3.21, 34.44], [0.71, 0.44, 34.64], [0.58, 5.85, 34.5], [3.15, 8.33, 34.87], [2.34, 5.12, 33.1], [4.31, 1.41, 33.54], [1.73, 9.37, 33.39], [4.11, 6.89, 33.34], [5.14, 8.6, 31.96], [3.54, 10.27, 32.2]], "relaxed_positions_A": [[5.3, 2.65, 7.3], [0.01, 2.65, 8.98], [3.95, 1.3, 9.26], [1.35, 1.3, 9.26], [1.35, 4.01, 9.25], [3.94, 4.0, 9.25], [2.66, 0.0, 9.67], [5.3, 2.66, 11.3], [2.65, 10.6, 11.39], [0.0, 2.65, 13.06], [3.98, 1.33, 13.32], [1.33, 1.33, 13.32], [1.33, 3.98, 13.32], [3.98, 3.98, 13.32], [2.65, 0.0, 13.57], [0.0, 2.65, 15.23], [2.65, 0.0, 15.33], [0.0, 2.65, 16.98], [3.98, 1.33, 17.24], [1.33, 1.33, 17.24], [1.33, 3.98, 17.24], [3.98, 3.98, 17.24], [2.65, 0.0, 17.49], [0.0, 2.65, 19.15], [2.65, 0.0, 19.25], [0.0, 2.65, 20.9], [3.98, 1.33, 21.16], [1.33, 1.33, 21.16], [1.33, 3.98, 21.16], [3.98, 3.98, 21.16], [2.65, 0.0, 21.41], [0.0, 2.65, 23.07], [2.65, 0.0, 23.17], [0.0, 2.65, 24.82], [3.98, 1.33, 25.08], [1.33, 1.33, 25.08], [1.33, 3.98, 25.08], [3.98, 3.98, 25.08], [2.65, 0.0, 25.18], [0.01, 2.66, 26.95], [2.59, 0.01, 27.08], [0.0, 2.66, 28.67], [3.96, 1.36, 28.95], [1.26, 1.32, 29.18], [1.35, 3.93, 29.02], [4.05, 3.95, 29.22], [2.63, 10.6, 28.93], [2.83, 0.04, 30.9], [5.3, 7.95, 7.3], [0.01, 7.96, 8.98], [3.95, 6.6, 9.26], [1.35, 6.6, 9.26], [1.35, 9.31, 9.25], [3.94, 9.3, 9.25], [2.66, 5.3, 9.67], [5.3, 7.96, 11.3], [2.65, 5.3, 11.39], [0.0, 7.95, 13.06], [3.98, 6.63, 13.32], [1.33, 6.63, 13.32], [1.33, 9.28, 13.32], [3.98, 9.28, 13.32], [2.65, 5.3, 13.57], [0.0, 7.95, 15.23], [2.65, 5.3, 15.33], [0.0, 7.95, 16.98], [3.98, 6.63, 17.24], [1.33, 6.63, 17.24], [1.33, 9.28, 17.24], [3.98, 9.28, 17.24], [2.65, 5.3, 17.49], [0.0, 7.95, 19.15], [2.65, 5.3, 19.25], [0.0, 7.95, 20.9], [3.98, 6.63, 21.16], [1.33, 6.63, 21.16], [1.33, 9.28, 21.16], [3.98, 9.28, 21.16], [2.65, 5.3, 21.41], [0.0, 7.95, 23.07], [2.65, 5.3, 23.17], [0.0, 7.95, 24.82], [3.98, 6.63, 25.08], [1.33, 6.63, 25.08], [1.33, 9.28, 25.08], [3.98, 9.28, 25.08], [2.66, 5.3, 25.38], [5.29, 7.86, 27.04], [2.69, 5.32, 27.15], [-0.01, 7.91, 28.76], [3.98, 6.64, 29.3], [1.31, 6.61, 29.19], [1.3, 9.25, 29.07], [3.97, 9.26, 29.0], [2.64, 5.27, 29.39], [2.47, 5.1, 31.14], [0.19, 10.3, 56.73], [3.91, 8.7, 56.63], [1.38, 5.16, 55.0], [4.85, 1.31, 55.19], [1.96, 9.56, 55.29], [4.99, 7.0, 55.26], [0.69, 8.41, 53.74], [3.31, 5.9, 53.97], [3.1, 0.51, 53.96], [0.55, 3.15, 54.04], [4.54, 9.81, 52.58], [1.97, 7.07, 52.43], [4.49, 4.44, 52.62], [1.88, 1.86, 52.57], [3.22, 3.14, 51.21], [0.58, 0.52, 51.18], [0.54, 5.73, 51.18], [3.27, 8.46, 51.12], [1.91, 4.46, 49.8], [4.56, 1.82, 49.8], [1.9, 9.77, 49.8], [4.56, 7.11, 49.8], [0.58, 8.44, 48.45], [3.24, 5.79, 48.42], [3.22, 0.48, 48.42], [0.58, 3.14, 48.39], [4.56, 9.76, 47.04], [1.9, 7.12, 47.04], [4.56, 4.47, 47.04], [1.91, 1.81, 47.04], [3.23, 3.14, 45.69], [0.59, 0.49, 45.66], [0.57, 5.79, 45.66], [3.23, 8.44, 45.63], [1.91, 4.46, 44.28], [4.56, 1.82, 44.28], [1.9, 9.77, 44.28], [4.56, 7.11, 44.28], [0.58, 8.44, 42.93], [3.24, 5.79, 42.9], [3.22, 0.48, 42.9], [0.58, 3.14, 42.87], [4.56, 9.76, 41.52], [1.9, 7.12, 41.52], [4.56, 4.47, 41.52], [1.91, 1.81, 41.52], [3.23, 3.14, 40.17], [0.59, 0.49, 40.14], [0.57, 5.79, 40.14], [3.23, 8.44, 40.11], [1.91, 4.46, 38.76], [4.56, 1.82, 38.76], [1.9, 9.77, 38.76], [4.56, 7.11, 38.76], [0.55, 8.44, 37.43], [3.31, 5.7, 37.38], [3.22, 0.54, 37.39], [0.58, 3.15, 37.32], [4.55, 9.81, 36.04], [1.81, 6.99, 36.16], [4.65, 4.46, 35.87], [1.96, 1.9, 35.98], [3.19, 3.25, 34.46], [0.69, 0.49, 34.67], [0.6, 5.87, 34.51], [3.14, 8.36, 34.92], [2.38, 5.16, 33.07], [4.32, 1.48, 33.51], [1.74, 9.43, 33.45], [4.13, 6.94, 33.38], [5.17, 8.63, 32.01], [3.56, 10.28, 32.22]], "largest_force_eV_per_A": 0.046}, "notes_on_the_results": {"known_limit": "Our DFT code often warns that a k-mesh, which is shifted off Γ, lacks the crystal's symmetry. For 107 bulk crystals with that warning, the HSE06 gaps were within 0.1 eV of VASP's. Its effect on the slabs is untested. ", "warnings": ["The slab of WO₃ carries a field, by which its levels are put 0.24 eV lower at the interface than in its middle. The values are less sure for that.", "WO₃'s bare levels, and so the dipole, are those of its partly filled plane, and may be far from a real surface's. So may the line-up, where the crystals hardly bond.", "ZnGeP₂'s bare levels, and so the dipole, are those of its partly filled plane, and may be far from a real surface's. So may the line-up, where the crystals hardly bond.", "The joined cell has next to no gap in r²SCAN, so the offsets depend on how the states there are filled."]}, "run_times": ["structure search with the learned potential PET-MAD and D3 (168 atoms): 616 s on 16 vCPUs (AMD EPYC).", "r²SCAN+rVV10 potentials and edges of a bulk crystal in our DFT code, 2 runs (8 atoms): 5 to 8 s each on 16 vCPUs (AMD EPYC, Intel Xeon).", "HSE06 band edges of a bulk crystal in our DFT code, 2 runs (8 atoms): 5 to 21 s each on 16 vCPUs (AMD EPYC).", "r²SCAN+rVV10 relaxation of a slab in our DFT code, 5 runs (72 to 168 atoms): 106 to 2,024 s each on 16 vCPUs (AMD EPYC, Intel Xeon).", "r²SCAN+rVV10 single point of a slab in our DFT code, 5 runs (72 to 168 atoms): 56 to 223 s each on 16 vCPUs (AMD EPYC, Intel Xeon)."]}